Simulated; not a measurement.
{"formula": "V2Pt", "space_group": "Fmmm", "property": "Bader charges", "method": {"name": "r²SCAN, with Bader's analysis of the density", "program": "our DFT code", "known_error": "In our tests on over 100 crystals, our DFT code's and VASP's mean charges of an element differed by 0.01 e in the median, and by about 0.3 e at most, in perchlorates, where our DFT code's match a calculation with all the electrons."}, "notes": ["A Bader charge is not an oxidation state: in a salt it's usually smaller, and in an alloy it also counts how the atoms share the space.", "Our own script averages the atoms' charges, and gives any maximum of the density on a bond between two like atoms of a non-metal or metalloid to those atoms.", "Electrons between the atoms, as in an electride, count as an atom's unless the density has a maximum there.", "The values leave out spin–orbit coupling."], "caution": "The crystal's structure or ground state is in some doubt; see the notes after the results.", "structure": {"cell": {"a": 3.696, "b": 3.829, "c": 11.926}, "sites": [["V", "8i", 0, 0, 0.3349], ["Pt", "4a", 0, 0, 0]], "relaxed_in": "r²SCAN", "starting_structure": "a guess, made by putting other elements into a structure that a learned potential had relaxed, and scaling its cell"}, "values": {"mean_charges_e": {"V": 0.55, "Pt": -1.1}, "mean_basin_volumes_Å3": {"V": 12.0, "Pt": 18.2}}, "ground_state": {"method": "r²SCAN", "program": "our DFT code", "energy_above_hull_meV_per_atom": 169, "magnetic_order": "antiferromagnetic", "kind_of_order_is_decided_in_this_method": false}, "notes_on_the_results": {"notes": ["The remaining notes are on the crystal's structure and ground state.", "The crystal's relaxation moved far from the starting structure.", "Another structure of this formula, one built by analogy with a form of Nb₂Pt, in space group P4_2/mnm, lies 67 meV per atom below the crystal.", "The magnetic order is undecided, since the lowest states are too close to rank with confidence. DFT often gives a metal weak moments that the real one lacks, so this one's may not be real."]}, "run_times": {"this_property": ["Our DFT code, r²SCAN single point with Bader charges (6 atoms, 2,700 k-points, spin-polarised): 70 s on 16 vCPUs (AMD EPYC)."]}}